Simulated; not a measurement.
{"series": "Adsorption of XeF2 on rutile SnO₂(110)", "what_changes": "how the surface is ended", "about": "These values are gathered from the members' own records, and the series may have further members that aren't given here. A pair of members is compared in the methods that have both. The methods disagree on it if two put it in opposite orders, each by more than any stated margin, and it's otherwise too close to tell if one is within that margin. Signs are counted likewise. A percentage is null where the mean size is within the margin. Agreement between methods doesn't show that they're right.", "quantities": [{"quantity": "adsorption energy, in eV", "methods_and_checks": ["Plane-wave PAW DFT, with one adsorbate in a periodic slab's cell. A learned potential proposed the poses, r²SCAN+rVV10 relaxed the best, and the other functionals took its lowest structure, which they relaxed again on metals and left as it was elsewhere, so another form may be lower in them. Each value is for the lowest structure found in which the adsorbate stays whole, counted from the clean slab and the free adsorbate, and is negative for binding. A member that reacted in every start, or in effect in its lowest structure, is missing. Reactions weren't searched for and no barrier was calculated, so a member with no remark on a lower product may be only metastable too. Members can also differ in their cell, as each one's coverage shows, and unlike surfaces in their slab's thickness and in how fully they're ended."], "members": [{"member": "bare rutile SnO₂(110)", "note": "0.8 per nm²; F bonded to the surface's Sn at 2.14 Å; the search also met a lower product of a reaction, at -2.24 eV in r²SCAN+rVV10; its class is unchecked against measurements", "r²SCAN+rVV10": -1.27, "rev-vdW-DF2": -0.98, "RPBE-D3": -0.82, "HSE06-D3": -1.2, "ωB97M-V": -1.38}, {"member": "fluorinated rutile SnO₂(110), with 4.7 terminal F and 4.7 bridging F per nm²", "note": "0.8 per nm²; no bond to the surface; its class is unchecked against measurements", "r²SCAN+rVV10": -0.48, "rev-vdW-DF2": -0.33, "RPBE-D3": -0.24, "HSE06-D3": -0.44, "ωB97M-V": -0.51}, {"member": "hydroxylated rutile SnO₂(110), with 4.7 terminal OH and 4.7 bridging OH per nm²", "note": "0.8 per nm²; hydrogen-bonded; its class is unchecked against measurements", "r²SCAN+rVV10": -0.48, "rev-vdW-DF2": -0.36, "RPBE-D3": -0.32, "HSE06-D3": -0.44, "ωB97M-V": -0.46}], "agreement": {"margin": 0.05, "all methods": {"on_each_member's_sign": {"agree": 3, "disagree": 0}, "on_each_pair's_order": {"agree": 2, "disagree": 0, "too_close_to_tell": 1}}, "rev-vdW-DF2 against r²SCAN+rVV10": {"on_each_member's_sign": {"agree": 3, "disagree": 0}, "on_each_pair's_order": {"agree": 2, "disagree": 0, "too_close_to_tell": 1}, "mean_difference": 0.187, "mean_absolute_difference_as_percent_of_the_mean_size": 25.1, "mean_absolute_difference_in_changes_between_members_as_percent_of_their_mean_size": 21.5}, "RPBE-D3 against r²SCAN+rVV10": {"on_each_member's_sign": {"agree": 3, "disagree": 0}, "on_each_pair's_order": {"agree": 2, "disagree": 0, "too_close_to_tell": 1}, "mean_difference": 0.283, "mean_absolute_difference_as_percent_of_the_mean_size": 38.1, "mean_absolute_difference_in_changes_between_members_as_percent_of_their_mean_size": 36.7}, "HSE06-D3 against r²SCAN+rVV10": {"on_each_member's_sign": {"agree": 3, "disagree": 0}, "on_each_pair's_order": {"agree": 2, "disagree": 0, "too_close_to_tell": 1}, "mean_difference": 0.05, "mean_absolute_difference_as_percent_of_the_mean_size": 6.7, "mean_absolute_difference_in_changes_between_members_as_percent_of_their_mean_size": 3.8}, "ωB97M-V against r²SCAN+rVV10": {"on_each_member's_sign": {"agree": 3, "disagree": 0}, "on_each_pair's_order": {"agree": 2, "disagree": 0, "too_close_to_tell": 1}, "mean_difference": -0.04, "mean_absolute_difference_as_percent_of_the_mean_size": 7.2, "mean_absolute_difference_in_changes_between_members_as_percent_of_their_mean_size": 16.5}}}]}